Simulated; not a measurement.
{"formula": "Y2(SeO4)3", "space_group": "R-3c", "property": "infrared spectrum", "method": {"name": "r²SCAN, from the harmonic vibrations at Γ and the Born charges", "program": "dft", "known_error": "In our tests of r²SCAN on 200 measured infrared and Raman lines of 41 crystals, half of the frequencies were within 1.6% and nine in ten within 7%, soft ones worst, but no intensity was compared with a measurement."}, "notes": ["By symmetry, the optical modes are 8A1g + 17Eg, seen in Raman spectra alone; 8A2u + 16Eu, seen in infrared spectra alone; and 8A1u + 9A2g, seen in neither.", "Only a few kinds of bond are examined in naming a mode's motion, so it may also stretch others.", "The lines are at their harmonic, transverse frequencies, and a negative one is imaginary. Stability away from Γ wasn't calculated. Intensities are areas, averaged over directions and for a mole of the formula as it's written. A relative one has the largest as 100, and is null where symmetry forbids the line. Brackets give the direction of the field that is absorbed. Only the main shares of the kinetic energy are given.", "The remaining notes are on the crystal's structure and ground state.", "The gap in r²SCAN is typically 20 to 30% too narrow, by our tests."], "caution": "Some of these results are doubtful; see the notes after them.", "values": {"infrared_active_lines": 24, "strongest_line_cm-1": null, "as_calculated_for_the_unstable_structure": {"strongest_line_cm-1": 885, "its_intensity_km_per_mol": 4128, "total_intensity_km_per_mol": 11439, "highest_polar_longitudinal_frequency_cm-1": 1003, "lines": [{"frequency_cm-1": -40, "symmetry": "A2g", "relative_intensity": null, "raman_active": false, "kinetic_energy": "O 97%", "motion": "turns SeO₄ groups"}, {"frequency_cm-1": -25, "symmetry": "Eg", "relative_intensity": null, "raman_active": true, "kinetic_energy": "O 91%", "motion": "turns SeO₄ groups"}, {"frequency_cm-1": 54, "symmetry": "Eu (⊥ c)", "relative_intensity": 0, "raman_active": false, "kinetic_energy": "O 78%, Se 21%", "motion": "turns SeO₄ groups"}, {"frequency_cm-1": 58, "symmetry": "Eg", "relative_intensity": null, "raman_active": true, "kinetic_energy": "O 79%, Se 18%", "motion": "turns SeO₄ groups"}, {"frequency_cm-1": 65, "symmetry": "A1g", "relative_intensity": null, "raman_active": true, "kinetic_energy": "O 88%", "motion": "turns SeO₄ groups"}, {"frequency_cm-1": 75, "symmetry": "A2g", "relative_intensity": null, "raman_active": false, "kinetic_energy": "Se 51%, O 36%", "motion": "shifts SeO₄ groups"}, {"frequency_cm-1": 75, "symmetry": "Eg", "relative_intensity": null, "raman_active": true, "kinetic_energy": "O 49%, Se 36%", "motion": "shifts SeO₄ groups"}, {"frequency_cm-1": 79, "symmetry": "A2u (∥ c)", "relative_intensity": 0, "raman_active": false, "kinetic_energy": "O 83%", "motion": "turns SeO₄ groups"}, {"frequency_cm-1": 80, "symmetry": "A1g", "relative_intensity": null, "raman_active": true, "kinetic_energy": "Y 43%, Se 34%, O 23%"}, {"frequency_cm-1": 86, "symmetry": "A1u", "relative_intensity": null, "raman_active": false, "kinetic_energy": "O 78%, Se 20%", "motion": "turns SeO₄ groups"}, {"frequency_cm-1": 87, "symmetry": "Eg", "relative_intensity": null, "raman_active": true, "kinetic_energy": "Se 38%, Y 37%, O 25%", "motion": "shifts SeO₄ groups"}, {"frequency_cm-1": 90, "symmetry": "A2u (∥ c)", "relative_intensity": 0, "raman_active": false, "kinetic_energy": "O 63%, Se 33%", "motion": "shifts SeO₄ groups"}, {"frequency_cm-1": 91, "symmetry": "Eu (⊥ c)", "relative_intensity": 0, "raman_active": false, "kinetic_energy": "O 44%, Se 42%", "motion": "shifts SeO₄ groups"}, {"frequency_cm-1": 110, "symmetry": "Eg", "relative_intensity": null, "raman_active": true, "kinetic_energy": "O 83%", "motion": "turns SeO₄ groups"}, {"frequency_cm-1": 118, "symmetry": "Eu (⊥ c)", "relative_intensity": 0, "raman_active": false, "kinetic_energy": "O 91%", "motion": "turns SeO₄ groups"}, {"frequency_cm-1": 119, "symmetry": "A2g", "relative_intensity": null, "raman_active": false, "kinetic_energy": "O 78%, Se 21%", "motion": "turns SeO₄ groups"}, {"frequency_cm-1": 133, "symmetry": "Eu (⊥ c)", "relative_intensity": 1, "raman_active": false, "kinetic_energy": "O 85%", "motion": "turns SeO₄ groups"}, {"frequency_cm-1": 148, "symmetry": "A2u (∥ c)", "relative_intensity": 2, "raman_active": false, "kinetic_energy": "O 80%, Y 17%", "motion": "turns SeO₄ groups"}, {"frequency_cm-1": 172, "symmetry": "A2g", "relative_intensity": null, "raman_active": false, "kinetic_energy": "Y 79%, O 19%"}, {"frequency_cm-1": 182, "symmetry": "Eu (⊥ c)", "relative_intensity": 2, "raman_active": false, "kinetic_energy": "Y 62%, O 32%"}, {"frequency_cm-1": 188, "symmetry": "Eg", "relative_intensity": null, "raman_active": true, "kinetic_energy": "O 73%, Se 25%", "motion": "shifts SeO₄ groups"}, {"frequency_cm-1": 192, "symmetry": "Eu (⊥ c)", "relative_intensity": 0, "raman_active": false, "kinetic_energy": "O 58%, Se 23%, Y 18%", "motion": "shifts SeO₄ groups"}, {"frequency_cm-1": 199, "symmetry": "A1u", "relative_intensity": null, "raman_active": false, "kinetic_energy": "O 58%, Y 25%, Se 18%"}, {"frequency_cm-1": 208, "symmetry": "Eg", "relative_intensity": null, "raman_active": true, "kinetic_energy": "Y 83%, O 16%"}, {"frequency_cm-1": 217, "symmetry": "A1u", "relative_intensity": null, "raman_active": false, "kinetic_energy": "Y 59%, O 28%"}, {"frequency_cm-1": 227, "symmetry": "A1g", "relative_intensity": null, "raman_active": true, "kinetic_energy": "O 50%, Y 44%"}, {"frequency_cm-1": 233, "symmetry": "Eu (⊥ c)", "relative_intensity": 37, "raman_active": false, "kinetic_energy": "O 49%, Y 45%"}, {"frequency_cm-1": 236, "symmetry": "A2g", "relative_intensity": null, "raman_active": false, "kinetic_energy": "O 66%, Se 33%", "motion": "shifts SeO₄ groups"}, {"frequency_cm-1": 239, "symmetry": "A2u (∥ c)", "relative_intensity": 19, "raman_active": false, "kinetic_energy": "O 56%, Y 40%"}, {"frequency_cm-1": 243, "symmetry": "Eg", "relative_intensity": null, "raman_active": true, "kinetic_energy": "O 48%, Y 41%"}, {"frequency_cm-1": 296, "symmetry": "Eu (⊥ c)", "relative_intensity": 3, "raman_active": false, "kinetic_energy": "O 99%", "motion": "bends SeO₄ groups"}, {"frequency_cm-1": 315, "symmetry": "Eg", "relative_intensity": null, "raman_active": true, "kinetic_energy": "O 97%", "motion": "bends SeO₄ groups"}, {"frequency_cm-1": 325, "symmetry": "A1u", "relative_intensity": null, "raman_active": false, "kinetic_energy": "O 93%", "motion": "bends SeO₄ groups"}, {"frequency_cm-1": 326, "symmetry": "A1g", "relative_intensity": null, "raman_active": true, "kinetic_energy": "O 99%", "motion": "bends SeO₄ groups"}, {"frequency_cm-1": 330, "symmetry": "Eu (⊥ c)", "relative_intensity": 0, "raman_active": false, "kinetic_energy": "O 97%", "motion": "bends SeO₄ groups"}, {"frequency_cm-1": 332, "symmetry": "A1g", "relative_intensity": null, "raman_active": true, "kinetic_energy": "O 93%", "motion": "bends SeO₄ groups"}, {"frequency_cm-1": 338, "symmetry": "Eg", "relative_intensity": null, "raman_active": true, "kinetic_energy": "O 96%", "motion": "bends SeO₄ groups"}, {"frequency_cm-1": 340, "symmetry": "A1u", "relative_intensity": null, "raman_active": false, "kinetic_energy": "O 89%", "motion": "bends SeO₄ groups"}, {"frequency_cm-1": 373, "symmetry": "Eu (⊥ c)", "relative_intensity": 0, "raman_active": false, "kinetic_energy": "O 61%, Se 37%", "motion": "bends SeO₄ groups"}, {"frequency_cm-1": 374, "symmetry": "A2u (∥ c)", "relative_intensity": 1, "raman_active": false, "kinetic_energy": "O 53%, Se 39%", "motion": "bends SeO₄ groups"}, {"frequency_cm-1": 381, "symmetry": "Eg", "relative_intensity": null, "raman_active": true, "kinetic_energy": "O 66%, Se 33%", "motion": "bends SeO₄ groups"}, {"frequency_cm-1": 389, "symmetry": "A2g", "relative_intensity": null, "raman_active": false, "kinetic_energy": "O 71%, Se 29%", "motion": "bends SeO₄ groups"}, {"frequency_cm-1": 392, "symmetry": "Eu (⊥ c)", "relative_intensity": 4, "raman_active": false, "kinetic_energy": "O 61%, Se 34%", "motion": "bends SeO₄ groups"}, {"frequency_cm-1": 401, "symmetry": "A1u", "relative_intensity": null, "raman_active": false, "kinetic_energy": "O 74%, Se 26%", "motion": "bends SeO₄ groups"}, {"frequency_cm-1": 409, "symmetry": "Eg", "relative_intensity": null, "raman_active": true, "kinetic_energy": "O 65%, Se 29%", "motion": "bends SeO₄ groups"}, {"frequency_cm-1": 412, "symmetry": "A1g", "relative_intensity": null, "raman_active": true, "kinetic_energy": "O 67%, Se 27%", "motion": "bends SeO₄ groups"}, {"frequency_cm-1": 436, "symmetry": "A2u (∥ c)", "relative_intensity": 3, "raman_active": false, "kinetic_energy": "O 69%, Se 31%", "motion": "bends SeO₄ groups"}, {"frequency_cm-1": 441, "symmetry": "Eg", "relative_intensity": null, "raman_active": true, "kinetic_energy": "O 68%, Se 29%", "motion": "bends SeO₄ groups"}, {"frequency_cm-1": 457, "symmetry": "Eu (⊥ c)", "relative_intensity": 0, "raman_active": false, "kinetic_energy": "O 69%, Se 26%", "motion": "bends SeO₄ groups"}, {"frequency_cm-1": 460, "symmetry": "A2g", "relative_intensity": null, "raman_active": false, "kinetic_energy": "O 69%, Se 25%", "motion": "bends SeO₄ groups"}, {"frequency_cm-1": 885, "symmetry": "Eu (⊥ c)", "relative_intensity": 100, "raman_active": false, "kinetic_energy": "O 81%, Se 19%", "motion": "stretches Se–O antisymmetrically"}, {"frequency_cm-1": 886, "symmetry": "A2u (∥ c)", "relative_intensity": 61, "raman_active": false, "kinetic_energy": "O 81%, Se 19%", "motion": "stretches Se–O antisymmetrically"}, {"frequency_cm-1": 887, "symmetry": "Eg", "relative_intensity": null, "raman_active": true, "kinetic_energy": "O 82%, Se 18%", "motion": "stretches Se–O antisymmetrically"}, {"frequency_cm-1": 889, "symmetry": "Eu (⊥ c)", "relative_intensity": 24, "raman_active": false, "kinetic_energy": "O 82%, Se 18%", "motion": "stretches Se–O antisymmetrically"}, {"frequency_cm-1": 891, "symmetry": "Eg", "relative_intensity": null, "raman_active": true, "kinetic_energy": "O 81%, Se 19%", "motion": "stretches Se–O antisymmetrically"}, {"frequency_cm-1": 891, "symmetry": "A1g", "relative_intensity": null, "raman_active": true, "kinetic_energy": "O 81%, Se 19%", "motion": "stretches Se–O antisymmetrically"}, {"frequency_cm-1": 895, "symmetry": "Eg", "relative_intensity": null, "raman_active": true, "kinetic_energy": "O 81%, Se 19%", "motion": "stretches Se–O antisymmetrically"}, {"frequency_cm-1": 898, "symmetry": "Eu (⊥ c)", "relative_intensity": 15, "raman_active": false, "kinetic_energy": "O 81%, Se 19%", "motion": "stretches Se–O antisymmetrically"}, {"frequency_cm-1": 900, "symmetry": "A2g", "relative_intensity": null, "raman_active": false, "kinetic_energy": "O 81%, Se 19%", "motion": "stretches Se–O antisymmetrically"}, {"frequency_cm-1": 936, "symmetry": "A1u", "relative_intensity": null, "raman_active": false, "kinetic_energy": "O 99%", "motion": "stretches Se–O symmetrically"}, {"frequency_cm-1": 936, "symmetry": "Eu (⊥ c)", "relative_intensity": 0, "raman_active": false, "kinetic_energy": "O 100%", "motion": "stretches Se–O symmetrically"}, {"frequency_cm-1": 937, "symmetry": "Eg", "relative_intensity": null, "raman_active": true, "kinetic_energy": "O 99%", "motion": "stretches Se–O symmetrically"}, {"frequency_cm-1": 948, "symmetry": "A1g", "relative_intensity": null, "raman_active": true, "kinetic_energy": "O 100%", "motion": "stretches Se–O symmetrically"}, {"frequency_cm-1": 993, "symmetry": "A2u (∥ c)", "relative_intensity": 2, "raman_active": false, "kinetic_energy": "O 83%, Se 17%", "motion": "stretches Se–O antisymmetrically"}, {"frequency_cm-1": 1001, "symmetry": "A1u", "relative_intensity": null, "raman_active": false, "kinetic_energy": "O 83%, Se 17%", "motion": "stretches Se–O antisymmetrically"}, {"frequency_cm-1": 1004, "symmetry": "A2g", "relative_intensity": null, "raman_active": false, "kinetic_energy": "O 82%, Se 18%", "motion": "stretches Se–O antisymmetrically"}]}}, "structure": {"cell": {"a": 9.534, "c": 25.081}, "sites": [["Y", "12c", 0, 0, 0.1453], ["Se", "18e", 0.2834, 0, 0.25], ["O", "36f", 0.0415, 0.2068, 0.1981], ["O", "36f", 0.0302, 0.2062, 0.9046]], "relaxed_in": "r²SCAN", "starting_structure": "a guess, made by putting other elements into another crystal's structure, and relaxing or resizing it with learned potentials"}, "ground_state": {"method": "r²SCAN", "program": "dft", "energy_above_hull_meV_per_atom": 0, "magnetic_order": "none"}, "notes_on_the_results": {"notes": ["No line or strength counts as a value, since the structure is unstable.", "The Born charges, as means over directions and each element's atoms, are 4.36 for Y, 3.76 for Se and −1.67 for O. A line's dipole needn't follow from the mean Born charges, since their principal values run from −3.37 to −0.84 for O.", "An imaginary frequency means that in r²SCAN the crystal would distort along that vibration. Moving the atoms along the vibration at 40i cm⁻¹ would lower the space group to R-3."]}, "run_times": {"this_property": ["r²SCAN DFPT Γ-point phonons, permittivity and Born charges with their ground state (34 atoms, 16 k-points, further k-points of its own for the field's response): 92 s on 16 vCPUs (AMD EPYC)."]}}